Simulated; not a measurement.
{"property": "nucleation of a metal on a surface: a small cluster, flat against heaped", "metal": "Pt", "atoms": 2, "substrate": "graphene", "series": ["Pt clusters on graphene, by the number of atoms", "Clusters of 2 atoms on graphene, by the metal", "Clusters of 2 Pt atoms, by the substrate"], "slab": "It's one free-standing layer. Its cell has 50 atoms.", "method": "Plane-wave PAW DFT, with a dipole correction, a 4×4 k-mesh and 0.05 eV of Gaussian smearing, from which the energies are extrapolated to none. r²SCAN+rVV10 (cutoff 570 eV) chose the structures. PBEsol (420 eV) and rev-vdW-DF2 (420 eV) relaxed those again wherever they give a value, with no wider search. Each of these has its own lattice constant. In the DFT code each final energy had a search for lower electronic states with collinear spins, which doesn't try every magnetic order. There is no spin–orbit, zero-point or thermal term, and no vibrations were calculated. The free atom is in each method's lowest state, which needn't be the real atom's.", "search": "The learned potentials PET-MAD-S v1.6.0 and PET-OMat-S v1.0.0 (with D3) and a third one relaxed 350 random, grown and altered starts, and any that split or came within 4.3 Å of its periodic image was dropped. r²SCAN+rVV10 at 450 eV on a 2×2 k-mesh shifted off Γ began to relax 16 of their low structures, and went on with 8, of which 4 had the full settings. A potential also chose some of the relaxations' steps, but every structure here ends on DFT's own forces (at most 0.06 eV/Å, or 0.08 in the other relaxed methods).", "definitions": "A cluster is heaped if an atom sits on top of others, or stands over 1.2 Å above one and clearly further from the slab, so an upright one counts. Any other is called flat, and can be tilted, puckered or even three-dimensional. Either may be a saddle. One under which a bond of the slab has parted counts apart, as reacted. Reactions, alloying and defects weren't searched for. But for their difference, the energies are of the lower of flat and heaped, and a positive binding is a gain.", "known_errors": "This method missed our own marks against measurements. In r²SCAN+rVV10, dimers' binding on metals had a median error of 47% (0.09 eV; always guessing the measured median gives 34%), too strong in 6 of 14, with the right sign in 10 of 11 changes over 0.1 eV. Lone atoms' binding, nearly all on metals, had a median error of 26% (0.53 eV; always guessing the measured median gives 15%), too strong in 21 of 26, with the right sign in 48 of 62 changes over 0.1 eV. Whether the flat cluster of six is the lower gave the observed wetting in 50 of 59 pairs, and wrongly said 'wets' in 9 and 'does not wet' in 0, while guessing that metals alone are wetted gets 50. No nitride, silica or passivated face was among these. A search of twice the effort from another seed, on 25 random pairs of this sort, ended over 0.1 eV lower for 8 of 129 structures and as much higher for 1 (by at most 1.2 eV, or 11% of that one's binding against free atoms). It found 6 forms that the first hadn't, and missed 3. With a denser mesh (and a metal one layer thicker) or a wider sheet, the binding per atom of 12 clusters of four against free atoms moved by at most 0.09 eV (2%). Heaped less flat moved by at most 0.11 eV (10% of its mean size), but for one case whose new search missed the lowest heap, by 2.0 eV.", "doubts": ["Some of these results are doubtful; see the notes after them."], "energies_eV": {"heaped less flat, for the whole cluster (positive if flat is lower)": {"r²SCAN+rVV10": -0.29, "PBEsol": -0.02, "rev-vdW-DF2": -0.16}, "binding per atom, against lone adatoms": {"r²SCAN+rVV10": 0.76, "PBEsol": 0.65, "rev-vdW-DF2": 0.66}, "binding of the last atom, against a lone adatom": {"r²SCAN+rVV10": 1.52, "PBEsol": 1.3, "rev-vdW-DF2": 1.31}, "energy per atom over the bulk metal": {"r²SCAN+rVV10": 3.61, "PBEsol": 3.65, "rev-vdW-DF2": 3.38}, "binding per atom, against free atoms": {"r²SCAN+rVV10": 2.5, "PBEsol": 2.77, "rev-vdW-DF2": 2.52}}, "agreement_on_the_sign": {"heaped less flat, for the whole cluster (positive if flat is lower)": "too close to tell, as a value is within 0.05 eV of zero", "binding per atom, against lone adatoms": "all 3 methods agree"}, "structures_in_r²SCAN+rVV10": {"surface_cell_ang": [[12.27, 0.0], [6.14, 10.63]], "flat": {"shape": "a line", "raised_atoms": 0, "distances_between_neighbours_ang": [2.6], "each_atom's_nearest_in_the_slab_ang": ["C 2.06, C 2.19", "C 2.06, C 2.19"], "heights_over_the_clean_slab's_highest_atom_but_H_ang": [2.3, 2.3], "largest_move_of_a_slab_atom_but_H_ang": 0.38, "bader_charge_e": 0.06, "atoms'_Hirshfeld_moments_muB": [0.0, 0.0], "moment_of_the_cell_muB": 0.0, "work_function_eV": 4.18, "binding_within_the_cluster_lifted_off_and_frozen_eV": 3.04, "binding_of_that_frozen_cluster_to_the_slab_eV": 1.67, "distance_to_its_periodic_image_ang": 9.7, "atoms_from_its_middle_ang": ["Pt -0.73 -1.08 0.00", "Pt 0.73 1.08 0.00"], "nearest_slab_atoms_ang": ["C 0.64 0.36 -1.93", "C -0.64 -0.36 -1.93", "C -0.61 -1.81 -2.06", "C 0.61 1.81 -2.06", "C -1.86 -2.50 -2.20", "C 1.86 2.50 -2.20", "C 1.86 -0.36 -2.19", "C -1.86 0.37 -2.19", "C 0.62 -2.50 -2.22", "C -0.62 2.50 -2.22", "C -3.07 -1.77 -2.28", "C 3.07 1.78 -2.28", "C -3.07 -0.35 -2.31", "C 3.07 0.35 -2.31"]}, "heaped": {"shape": "a line", "raised_atoms": 1, "distances_between_neighbours_ang": [2.33], "each_atom's_nearest_in_the_slab_ang": ["C 4.41", "C 2.26, C 2.27"], "heights_over_the_clean_slab's_highest_atom_but_H_ang": [4.44, 2.17], "largest_move_of_a_slab_atom_but_H_ang": 0.07, "bader_charge_e": -0.07, "atoms'_Hirshfeld_moments_muB": [1.1, 0.6], "moment_of_the_cell_muB": 2.0, "work_function_eV": 4.91, "binding_within_the_cluster_lifted_off_and_frozen_eV": 3.69, "binding_of_that_frozen_cluster_to_the_slab_eV": 1.31, "distance_to_its_periodic_image_ang": 12.0, "atoms_from_its_middle_ang": ["Pt 0.26 0.01 1.13", "Pt -0.26 -0.01 -1.13"], "nearest_slab_atoms_ang": ["C 0.22 0.68 -3.23", "C 0.22 -0.75 -3.23", "C -1.02 1.39 -3.27", "C -1.02 -1.46 -3.27", "C -2.24 0.68 -3.30", "C -2.24 -0.74 -3.30", "C 1.46 1.39 -3.28", "C 1.46 -1.46 -3.28"]}}, "lone_adatom": {"binding_against_the_free_atom_eV": {"r²SCAN+rVV10": 1.74, "PBEsol": 2.11, "rev-vdW-DF2": 1.87}, "in_r²SCAN+rVV10": {"each_atom's_nearest_in_the_slab_ang": ["C 2.07, C 2.08"], "heights_over_the_clean_slab's_highest_atom_but_H_ang": [2.22], "largest_move_of_a_slab_atom_but_H_ang": 0.27, "bader_charge_e": 0.02, "atoms'_Hirshfeld_moments_muB": [0.0], "moment_of_the_cell_muB": 0.0, "work_function_eV": 4.14}}, "free_atom's_unpaired_electrons": {"r²SCAN+rVV10": 2.0, "PBEsol": 2.0, "rev-vdW-DF2": 2.0}, "bulk_metal_cohesive_energy_eV": {"r²SCAN+rVV10": 6.11, "PBEsol": 6.41, "rev-vdW-DF2": 5.9}, "clean_slab_in_r²SCAN+rVV10": {"work_function_eV": 4.27}, "notes_on_the_results": {"doubts": ["The program questioned the state or energy of the free atom in PBEsol (fractionally_occupied_shell) and the free atom in rev-vdW-DF2 (fractionally_occupied_shell)."]}, "run_times": ["relaxations with a learned potential, and not DFT, 6 runs (51 to 52 atoms): 1 to 7 s each on one shared H100.", "search for a cluster's structures on the learned potential PET-MAD-S v1.6.0, 2 runs (51 to 52 atoms): 84 to 85 s each on 8 vCPUs (AMD EPYC, Intel Xeon).", "search for a cluster's structures on the learned potential PET-OMat-S v1.0.0, 2 runs (51 to 52 atoms): 88 to 203 s each on 8 vCPUs (Intel Xeon).", "r²SCAN+rVV10 points of a first look at a cluster, in the DFT code, 7 runs (51 to 52 atoms): 37 to 144 s each on 8 vCPUs (AMD EPYC, Intel Xeon).", "r²SCAN+rVV10 points of a first look at a cluster (first steps chosen on PET-MAD-S v1.6.0, corrected to them), in the DFT code, 5 runs (51 to 52 atoms): 76 to 210 s each on 8 vCPUs (AMD EPYC, Intel Xeon).", "r²SCAN+rVV10 points of a first look at a cluster (first steps chosen on PET-OMat-S v1.0.0, corrected to them), in the DFT code, 10 runs (51 to 52 atoms): 54 to 172 s each on 8 vCPUs (AMD EPYC, Intel Xeon).", "r²SCAN+rVV10 points that relax a cluster (first steps chosen on PET-MAD-S v1.6.0, corrected to them), in the DFT code, 3 runs (52 atoms): 27 to 169 s each on 8 vCPUs (AMD EPYC).", "r²SCAN+rVV10 points that relax a cluster, in the DFT code, 3 runs (52 atoms): 51 to 147 s each on 8 vCPUs (AMD EPYC, Intel Xeon).", "r²SCAN+rVV10 points that relax a cluster, with the search for lower states, in the DFT code, 4 runs (51 to 52 atoms): 143 to 769 s each on 16 vCPUs (AMD EPYC, Intel Xeon).", "r²SCAN+rVV10 points that relax a cluster, with the search for lower states (first steps chosen on PET-MAD-S v1.6.0, corrected to them), in the DFT code (52 atoms): 363 s on 16 vCPUs (AMD EPYC).", "PBEsol points that relax a cluster, with the search for lower states, in the DFT code, 2 runs (51 to 52 atoms): 53 to 98 s each on 16 vCPUs (AMD EPYC, Intel Xeon).", "rev-vdW-DF2 points that relax a cluster, with the search for lower states, in the DFT code, 2 runs (51 to 52 atoms): 66 to 82 s each on 16 vCPUs (AMD EPYC, Intel Xeon).", "r²SCAN+rVV10 single points of a cluster lifted off its slab, with the search for lower states, in the DFT code, 2 runs (2 atoms): 202 to 232 s each on 8 vCPUs (Intel Xeon).", "PBEsol points that relax a cluster, with the search for lower states (first steps chosen on PET-MAD-S v1.6.0, corrected to them), in the DFT code (52 atoms): 138 s on 16 vCPUs (AMD EPYC).", "rev-vdW-DF2 points that relax a cluster, with the search for lower states (first steps chosen on PET-MAD-S v1.6.0, corrected to them), in the DFT code (52 atoms): 379 s on 16 vCPUs (AMD EPYC).", "r²SCAN+rVV10 scan of a sheet's lattice constant in the DFT code (2 atoms): 6 s on 8 vCPUs (AMD EPYC).", "r²SCAN+rVV10 relaxation of a clean slab (50 atoms): 83 s on 16 vCPUs (AMD EPYC).", "test of whether clusters break a slab's bonds, on the learned potential PET-MAD-S v1.6.0 (54 atoms): 358 s on 4 vCPUs (AMD EPYC).", "test of whether clusters break a slab's bonds, on the learned potential PET-OMat-S v1.0.0 (54 atoms): 198 s on 4 vCPUs (AMD EPYC).", "drawing of a cluster's random starts, 14 runs (51 to 56 atoms): 2 to 3 s each on 4 vCPUs (AMD EPYC).", "r²SCAN+rVV10 points that relax a cluster (first steps chosen on PET-OMat-S v1.0.0, corrected to them), in the DFT code, 3 runs (51 atoms): 62 to 93 s each on 8 vCPUs (AMD EPYC).", "PBEsol scan of a sheet's lattice constant in the DFT code (2 atoms): 5 s on 8 vCPUs (AMD EPYC).", "PBEsol relaxation of a clean slab, 2 runs (50 atoms): 5 to 56 s each on 16 vCPUs (AMD EPYC).", "rev-vdW-DF2 scan of a sheet's lattice constant in the DFT code (2 atoms): 8 s on 8 vCPUs (AMD EPYC).", "rev-vdW-DF2 relaxation of a clean slab, 2 runs (50 atoms): 7 to 63 s each on 16 vCPUs (AMD EPYC).", "r²SCAN+rVV10 single point of a clean slab, with the search for lower states, in the DFT code (50 atoms): 82 s on 16 vCPUs (AMD EPYC).", "r²SCAN+rVV10 states of a free atom in the DFT code (1 atoms): 323 s on 8 vCPUs (AMD EPYC).", "r²SCAN+rVV10 relaxation of a bulk metal in the DFT code (1 atoms): 10 s on 8 vCPUs (AMD EPYC).", "PBEsol single point of a clean slab, with the search for lower states, in the DFT code (50 atoms): 43 s on 16 vCPUs (AMD EPYC).", "PBEsol states of a free atom in the DFT code (1 atoms): 16 s on 8 vCPUs (AMD EPYC).", "PBEsol relaxation of a bulk metal in the DFT code (1 atoms): 7 s on 8 vCPUs (AMD EPYC).", "rev-vdW-DF2 single point of a clean slab, with the search for lower states, in the DFT code (50 atoms): 51 s on 16 vCPUs (AMD EPYC).", "rev-vdW-DF2 states of a free atom in the DFT code (1 atoms): 41 s on 8 vCPUs (AMD EPYC).", "rev-vdW-DF2 relaxation of a bulk metal in the DFT code (1 atoms): 9 s on 8 vCPUs (AMD EPYC)."]}